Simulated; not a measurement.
{"title": "Diffusion of Cu through θ-TaN, as an interstitial", "series": ["Cu in conducting nitrides, between the sites", "Guests in θ-TaN, between the sites"], "method": "Plane-wave PAW DFT in our DFT code, in a neutral periodic cell of the ideal crystal, of fixed size, at 0 K, with no zero-point energy or spin–orbit coupling. The learned potential PET-MAD-S 1.6 proposed starting structures, and gives none of the values. r²SCAN relaxed them with quicker settings: a 2×2×2 k-mesh, a smearing of 0.2 eV, coarser grids, larger cores for a host's late metals, and plane waves that fade out around 390 eV. r²SCAN's energies are single points at those structures, on a 6×6×6 mesh (interpolated from a coarser one) with that cutoff at 510 eV and a search for lower electronic and magnetic states, and are extrapolated from a smearing of 0.1 eV to none. PBEsol, RPBE and optB86b-vdW gave single points on the coarse mesh, with spin only where r²SCAN has moments and with those structures stretched to each one's own lattice, and take r²SCAN's correction for the mesh. HSE06 did likewise at r²SCAN's lattice, for r²SCAN's lowest form and highest saddle alone, though a hybrid on so coarse a mesh is unreliable in a conductor. This case's routes are from a second and harder search, with starts from two learned potentials, which found a lower path or form than the usual one. Tantalum has 13 valence electrons.", "search": "The potential found 19 forms and tried 146 paths between them. r²SCAN then made 31 relaxations, screened the saddles that could matter by single points, and made 15 climbing-image elastic bands, from bent starts. No saddle's vibrations were calculated. Forms in which a whole row of Ta has shifted were set aside, with their lower paths, as only a periodic cell has them. The search lets the guest push out a host atom that stays near, but adds no other defect to the ideal crystal. This is diffusion through the perfect lattice, while in a real film grain boundaries are often much faster.", "definitions": "The migration barrier is the highest saddle of the lowest path found on which the guest can travel without end, over the defect's lowest form. The highest saddle over the guest's own element is the solution energy plus the barrier. The guest comes from face-centred cubic Cu. A relaxation volume is by how much the defect would swell the crystal at a fixed shape (which the bulk modulus also assumes), and directions are on the conventional cell's three axes.", "known_errors": "Interstitials' barriers in compounds haven't been checked against measurements. In tests, a final mesh 1.6 times as dense moved 9 barriers by 0.01 eV on average (0.4% of their size, and 0.03 eV at most), and 21 vacancies' formation energies by 0.03 eV on average (1.4% of their size, and 0.13 eV at most). Cells of twice the size moved 14 barriers by 0.09 eV on average (3.0% of their size, and 0.39 eV at most), and 12 vacancies' formation energies by 0.07 eV on average (2.3% of their size, and 0.29 eV at most). VASP in our DFT code's place moved 7 barriers by 0.01 eV on average (0.3% of their size, and 0.02 eV at most), and 4 vacancies' formation energies by 0.01 eV on average (0.3% of their size, and 0.02 eV at most). The search can miss a lower path or form. Of 53 routes that a test searched again, twice as hard and with other potentials, 4 ended with a saddle or a resting form over 0.1 eV lower, and 2 with one that much higher, by up to 23% of the barrier. ", "host": {"name": "θ-TaN", "structure": "WC type", "space_group": "P-6m2 (187)", "r²SCAN lattice constants, Å": [2.936, 2.936, 2.885], "r²SCAN bulk modulus, GPa": 357, "supercell": "128 sites, at least 11.54 Å from their images", "formation energy, eV per atom": {"r²SCAN": -1.33, "PBEsol": -1.33, "RPBE": -0.94, "optB86b-vdW": -1.33}, "r²SCAN mean Bader charges, e": {"Ta": 1.66, "N": -1.66}, "r²SCAN chemical potentials, in eV from the pure elements'": {"Ta-rich": {"Ta": 0.0, "N": -2.65}, "N-rich": {"Ta": -2.65, "N": 0.0}}}, "values": {"migration barrier, eV": {"r²SCAN": 4.01, "PBEsol": 4.01, "RPBE": 3.43, "optB86b-vdW": 3.86, "HSE06": 4.1}, "solution energy, eV": {"r²SCAN": 7.88, "PBEsol": 7.64, "RPBE": 7.68, "optB86b-vdW": 7.69}, "highest saddle over the guest's own element, eV": {"r²SCAN": 11.89, "PBEsol": 11.65, "RPBE": 11.11, "optB86b-vdW": 11.55}, "directions": "That barrier is for travel within the (0 0 1) plane or any equivalent.", "migration barrier in all three dimensions (an upper bound), eV": {"r²SCAN": 5.02, "PBEsol": 5.14, "RPBE": 4.7, "optB86b-vdW": 4.97}, "agreement": "r²SCAN, PBEsol, RPBE and optB86b-vdW put the migration barrier from 3.43 to 4.01 eV, a spread of 14% of r²SCAN's value."}, "rates": {"about": "Each is log₁₀ of a rate in s⁻¹, as ν exp(−E/kT) with that functional's energy. ν is 4.9 THz, the frequency in a sine-shaped well of the limiting hop's r²SCAN height, length and mass. That leaves out the entropy and the number of equivalent hops, which can add two or more decades, and an error of 0.1 eV is 0.75 decades at 400 °C.", "one interstitial's passages over the highest saddle": {"100 °C": {"r²SCAN": -41.5, "PBEsol": -41.4, "RPBE": -33.6, "optB86b-vdW": -39.4}, "400 °C": {"r²SCAN": -17.3, "PBEsol": -17.3, "RPBE": -13.0, "optB86b-vdW": -16.2}, "800 °C": {"r²SCAN": -6.1, "PBEsol": -6.1, "RPBE": -3.4, "optB86b-vdW": -5.4}}}, "the lowest form, in r²SCAN": {"form": "The guest lies off the sites, 1.69 Å from the nearest.", "guest's nearest atoms' distances, Å": {"N": [1.86, 1.86, 1.86], "Ta": [2.36, 2.36, 2.36, 2.36, 2.36, 2.36]}, "guest's Bader charge, e": -0.22, "guest's Bader volume, Å³": 8.7, "guest's moment, μB": 0.0, "relaxation volume, Å³": 13.8, "atoms around the guest (x y z from it, Å)": "N 1.61 0.93 0.00; N -1.61 0.93 0.00; N 0.00 -1.86 0.00; Ta 0.00 1.81 -1.51; Ta 0.00 1.81 1.51; Ta -1.57 -0.90 -1.51; Ta 1.57 -0.90 1.51; Ta 1.57 -0.90 -1.51; Ta -1.57 -0.90 1.51; N 1.48 0.85 2.89; N -1.48 0.85 2.89; N 1.48 0.85 -2.90; N -1.48 0.85 -2.90; N 0.00 -1.71 2.89; N 0.00 -1.71 -2.89; N 0.00 3.41 0.00; N 2.96 -1.71 0.00; N -2.96 -1.71 0.00"}, "the highest saddle, in r²SCAN": {"on a hop in which": "the guest moves 1.87 Å, an atom of Ta moves 1.45 Å and an atom of Ta moves 1.03 Å", "guest's nearest atoms' distances, Å": {"N": [1.83, 1.83], "Ta": [2.3, 2.31]}, "guest's Bader charge, e": 0.01, "guest's Bader volume, Å³": 9.6, "guest's moment, μB": 0.0, "relaxation volume, Å³": 22.4, "atoms around the guest (x y z from it, Å)": "N 0.77 -1.52 0.65; N -0.94 1.43 0.64; Ta -0.96 -0.55 2.01; Ta -1.01 -0.56 -2.00; Ta 2.16 -0.54 -0.91; Ta 0.60 2.14 -0.91; N 2.10 1.21 0.55; N -0.87 1.46 -2.33; N 0.82 -1.48 -2.35; N -2.45 -1.41 0.65; Ta 2.07 -0.53 2.00; Ta 0.58 2.07 1.99; Ta 0.61 -3.05 -0.89; Ta -2.34 2.06 -0.89; N 2.09 1.21 -2.34"}, "path": {"about": "Energies here are r²SCAN's with the quicker settings, over form A, which is the lowest with the final ones. These hops can be repeated without end, and each round advances the guest by 2.94 Å along [0 1 0] on average.", "forms": {"A": {"energy, eV": 0.0, "form": "The guest lies off the sites, 1.69 Å from the nearest."}, "B": {"energy, eV": 3.55, "form": "The guest is on a site of Ta, 0.66 Å from its centre. Empty or shared site: Ta (3.5 Å from the guest). An atom of Ta (2.2 Å from the guest) lies off the sites, 1.99 Å from an atom of N. An atom of Ta (4.5 Å from the guest) lies off the sites, 1.92 Å from an atom of N."}}, "hops": [{"from": "A", "to": "B", "in which": "the guest moves 1.87 Å, an atom of Ta moves 1.45 Å and an atom of Ta moves 1.03 Å", "top, eV": 4.02}, {"from": "B", "to": "A", "in which": "the guest moves 1.87 Å, an atom of Ta moves 1.45 Å and an atom of Ta moves 1.03 Å", "top, eV": 4.02}]}, "run_times": ["r²SCAN relaxation of the perfect supercell, in our DFT code (128 atoms): 56 s on 16 vCPUs (AMD EPYC).", "r²SCAN single points at the full cutoff, on the fine mesh with a search for lower electronic states, and on the coarse mesh, in our DFT code, 2 runs (128 to 129 atoms): 532 to 868 s each on 16 vCPUs (AMD EPYC).", "single points in PBEsol, RPBE, optB86b-vdW, in our DFT code (128 atoms): 117 s on 8 vCPUs (AMD EPYC).", "relaxations of a reference crystal or molecule in each functional, in our DFT code, 8 runs (1 to 2 atoms): 5 to 23 s each on 8 vCPUs (AMD EPYC).", "a search for forms and paths with the learned potential PET-MAD-S 1.6, which only proposes structures, 2 runs (129 atoms): 2,641 to 3,950 s each on 8 vCPUs (AMD EPYC, Intel Xeon).", "relaxations with a learned potential, and not DFT (129 atoms): 8 s on one shared H100.", "a stretch of the search for the lowest path, which is many r²SCAN relaxations and elastic bands, in our DFT code, 5 runs (129 atoms): 2 to 3,004 s each on 16 vCPUs (AMD EPYC, Intel Xeon).", "r²SCAN single points at the full cutoff, on the fine mesh with a search for lower electronic states, and on the coarse mesh, in our DFT code (129 atoms): 760 s on 32 vCPUs (AMD EPYC).", "r²SCAN single points at the full cutoff, on the fine mesh with a search for lower electronic states, and on the coarse mesh, in our DFT code (129 atoms): 49 s on one H100.", "single points in PBEsol, RPBE, optB86b-vdW, in our DFT code (129 atoms): 22 s on one H100.", "single points in HSE06, in our DFT code (129 atoms): 63 s on one H200."]}